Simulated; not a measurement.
{"series": "Reactions with H2O in the gas: protolysis, by its H–OH, at a precursor's F", "what_changes": "the precursor, which may be a fragment of one or the product of its earlier exchanges, and may never have been made", "about": "These values are gathered from the members' own records, and the series may have further members that aren't given here. A pair of members is compared in the methods that have both. The methods disagree on it if two put it in opposite orders, each by more than any stated margin, and it's otherwise too close to tell if one is within that margin. Signs are counted likewise. A percentage is null where the mean size is within the margin. Agreement between methods doesn't show that they're right.", "quantities": [{"quantity": "the reaction's enthalpy at 298 K, in kJ/mol", "methods_and_checks": ["Single points in def2-TZVPD in PySCF, on ωB97X-D3(BJ) structures (or in a few cases ωB97X-V's) that the learned potential OrbMol-v2 proposed, with harmonic thermal terms. Each is one reaction of free molecules in the gas, which was listed by rule, and the pair may react faster in another way. Against measurements on small molecules, ωB97M-V missed three of our five marks. Its reaction enthalpies are off by 7 kJ/mol on average (8%) in 27 cases with no transition metal, which passed, and by 20 (24%) in 14 with one, which missed. Its 16 rates of abstraction are off threefold on average, which passed. Its 12 other rates are off twentyfold, and their changes between like cases by 106%, which missed. The worst are its only two of transition metals: Ti(NMe2)4 with NH3 is ten million times too slow, for no known reason, and Fe(CO)4 with H2, which changes spin, 20,000 times too fast. Its 20 activation energies are off by 7 kJ/mol (42%), which missed. In that order CCSD(T), which lacks that Ti case, is off by 6%, 16%, elevenfold, eightfold and 21%. Four more cases have no calculated rate. Nearly all the rates are of silanes and germanes, and none is of Mo, W, Ru, Rh or Ir, nor of an exchange between centres, a silylation, an addition to an oxo or a transfer of O."], "members": [{"member": "Al(OH)2F + H2O → Al(OH)3 + HF", "ωB97M-V": 44.6, "PW6B95-D3(BJ)": 45.6, "PBE0-D3(BJ)": 44.1, "r²SCAN-D4": 46.5}, {"member": "Ga(OH)2F + H2O → Ga(OH)3 + HF", "ωB97M-V": 26.2, "PW6B95-D3(BJ)": 27.3, "PBE0-D3(BJ)": 25.6, "r²SCAN-D4": 28.2}, {"member": "Ga(OH)F2 + H2O → Ga(OH)2F + HF", "ωB97M-V": 20.0, "PW6B95-D3(BJ)": 20.5, "PBE0-D3(BJ)": 18.9, "r²SCAN-D4": 21.3}, {"member": "Hf(OH)2F2 + H2O → Hf(OH)3F + HF", "ωB97M-V": 50.1, "PW6B95-D3(BJ)": 50.6, "PBE0-D3(BJ)": 51.1, "r²SCAN-D4": 54.9}, {"member": "Hf(OH)3F + H2O → Hf(OH)4 + HF", "ωB97M-V": 54.5, "PW6B95-D3(BJ)": 55.2, "PBE0-D3(BJ)": 55.5, "r²SCAN-D4": 59.3}, {"member": "Hf(OH)F3 + H2O → Hf(OH)2F2 + HF", "ωB97M-V": 44.7, "PW6B95-D3(BJ)": 45.0, "PBE0-D3(BJ)": 45.6, "r²SCAN-D4": 49.7}, {"member": "In(OH)2F + H2O → In(OH)3 + HF", "ωB97M-V": 30.9, "PW6B95-D3(BJ)": 32.0, "PBE0-D3(BJ)": 30.4, "r²SCAN-D4": 33.7}, {"member": "In(OH)F2 + H2O → In(OH)2F + HF", "ωB97M-V": 22.5, "PW6B95-D3(BJ)": 22.4, "PBE0-D3(BJ)": 20.9, "r²SCAN-D4": 23.5}, {"member": "Ir(OH)2F4 + H2O → Ir(OH)3F3 + HF (Ir(OH)2F4 as a quartet) (Ir(OH)3F3 as a quartet)", "note": "Its own record has doubts.", "ωB97M-V": -22.9, "PW6B95-D3(BJ)": -24.7, "PBE0-D3(BJ)": -24.4, "r²SCAN-D4": -16.6}, {"member": "Ir(OH)3F3 + H2O → Ir(OH)4F2 + HF (Ir(OH)3F3 as a quartet) (Ir(OH)4F2 as a quartet)", "note": "Its own record has doubts.", "ωB97M-V": 3.0, "PW6B95-D3(BJ)": 0.9, "PBE0-D3(BJ)": 0.0, "r²SCAN-D4": 4.9}, {"member": "Ir(OH)F5 + H2O → Ir(OH)2F4 + HF (Ir(OH)F5 as a quartet) (Ir(OH)2F4 as a quartet)", "note": "Its own record has doubts.", "ωB97M-V": -19.7, "PW6B95-D3(BJ)": -21.7, "PBE0-D3(BJ)": -21.4, "r²SCAN-D4": -13.8}, {"member": "Mo(OH)2F4 + H2O → Mo(OH)3F3 + HF", "ωB97M-V": 17.6, "PW6B95-D3(BJ)": 16.9, "PBE0-D3(BJ)": 16.5, "r²SCAN-D4": 21.5}, {"member": "Mo(OH)3F3 + H2O → Mo(OH)4F2 + HF", "ωB97M-V": 25.2, "PW6B95-D3(BJ)": 22.8, "PBE0-D3(BJ)": 22.7, "r²SCAN-D4": 28.7}, {"member": "Mo(OH)F5 + H2O → Mo(OH)2F4 + HF", "ωB97M-V": 10.1, "PW6B95-D3(BJ)": 7.1, "PBE0-D3(BJ)": 7.6, "r²SCAN-D4": 14.4}, {"member": "Nb(OH)2F3 + H2O → Nb(OH)3F2 + HF", "note": "Its own record has doubts.", "ωB97M-V": 36.2, "PW6B95-D3(BJ)": 33.8, "PBE0-D3(BJ)": 34.4, "r²SCAN-D4": 38.8}, {"member": "Nb(OH)3F2 + H2O → Nb(OH)4F + HF", "ωB97M-V": 36.7, "PW6B95-D3(BJ)": 36.6, "PBE0-D3(BJ)": 36.1, "r²SCAN-D4": 40.5}, {"member": "Nb(OH)F4 + H2O → Nb(OH)2F3 + HF", "ωB97M-V": 30.3, "PW6B95-D3(BJ)": 29.8, "PBE0-D3(BJ)": 29.6, "r²SCAN-D4": 34.4}, {"member": "Pt(OH)2F4 + H2O → Pt(OH)3F3 + HF (Pt(OH)2F4 as a triplet) (Pt(OH)3F3 as a triplet)", "note": "Its own record has doubts.", "ωB97M-V": -12.4, "PW6B95-D3(BJ)": -6.0, "PBE0-D3(BJ)": 0.1, "r²SCAN-D4": 30.9}, {"member": "Pt(OH)3F3 + H2O → Pt(OH)4F2 + HF (Pt(OH)3F3 as a triplet) (Pt(OH)4F2 as a triplet)", "note": "Its own record has doubts.", "ωB97M-V": -29.0, "PW6B95-D3(BJ)": -30.0, "PBE0-D3(BJ)": -32.2, "r²SCAN-D4": -29.7}, {"member": "Pt(OH)F5 + H2O → Pt(OH)2F4 + HF (Pt(OH)F5 as a triplet) (Pt(OH)2F4 as a triplet)", "note": "Its own record has doubts.", "ωB97M-V": -68.8, "PW6B95-D3(BJ)": -68.8, "PBE0-D3(BJ)": -68.0, "r²SCAN-D4": -56.8}, {"member": "Rh(OH)2F4 + H2O → Rh(OH)3F3 + HF (Rh(OH)2F4 as a quartet) (Rh(OH)3F3 as a quartet)", "note": "Its own record has doubts.", "ωB97M-V": -15.0, "PW6B95-D3(BJ)": -13.9, "PBE0-D3(BJ)": -8.3, "r²SCAN-D4": 28.5}, {"member": "Rh(OH)3F3 + H2O → Rh(OH)4F2 + HF (Rh(OH)3F3 as a quartet)", "note": "Its own record has doubts.", "ωB97M-V": -29.6, "PW6B95-D3(BJ)": -21.1, "PBE0-D3(BJ)": -16.1, "r²SCAN-D4": -4.1}, {"member": "Rh(OH)F5 + H2O → Rh(OH)2F4 + HF (Rh(OH)F5 as a quartet) (Rh(OH)2F4 as a quartet)", "note": "Its own record has doubts.", "ωB97M-V": -61.4, "PW6B95-D3(BJ)": -56.9, "PBE0-D3(BJ)": -53.3, "r²SCAN-D4": -35.2}, {"member": "Ru(OH)2F3 + H2O → Ru(OH)3F2 + HF", "ωB97M-V": -23.9, "PW6B95-D3(BJ)": -24.6, "PBE0-D3(BJ)": -26.0, "r²SCAN-D4": -20.6}, {"member": "Ru(OH)F4 + H2O → Ru(OH)2F3 + HF (Ru(OH)F4 as a quartet)", "note": "Its own record has doubts.", "ωB97M-V": -28.9, "PW6B95-D3(BJ)": -27.2, "PBE0-D3(BJ)": -19.3, "r²SCAN-D4": -1.4}, {"member": "RuO(OH)2F2 + H2O → RuO(OH)3F + HF", "ωB97M-V": -16.6, "PW6B95-D3(BJ)": -19.4, "PBE0-D3(BJ)": -21.7, "r²SCAN-D4": -17.8}, {"member": "RuO(OH)F3 + H2O → RuO(OH)2F2 + HF", "ωB97M-V": -28.6, "PW6B95-D3(BJ)": -30.5, "PBE0-D3(BJ)": -31.3, "r²SCAN-D4": -26.4}, {"member": "SiF(OH)3 + H2O → Si(OH)4 + HF", "ωB97M-V": 38.5, "PW6B95-D3(BJ)": 39.5, "PBE0-D3(BJ)": 37.3, "r²SCAN-D4": 41.1}, {"member": "SiF2(OH)2 + H2O → SiF(OH)3 + HF", "ωB97M-V": 37.4, "PW6B95-D3(BJ)": 38.2, "PBE0-D3(BJ)": 36.2, "r²SCAN-D4": 39.9}, {"member": "SiF3OH + H2O → SiF2(OH)2 + HF", "ωB97M-V": 33.0, "PW6B95-D3(BJ)": 33.6, "PBE0-D3(BJ)": 31.8, "r²SCAN-D4": 35.7}, {"member": "Ta(OH)2F3 + H2O → Ta(OH)3F2 + HF", "ωB97M-V": 38.8, "PW6B95-D3(BJ)": 36.6, "PBE0-D3(BJ)": 37.2, "r²SCAN-D4": 41.6}, {"member": "Ta(OH)3F2 + H2O → Ta(OH)4F + HF", "ωB97M-V": 37.5, "PW6B95-D3(BJ)": 37.8, "PBE0-D3(BJ)": 37.0, "r²SCAN-D4": 41.1}, {"member": "Ta(OH)F4 + H2O → Ta(OH)2F3 + HF", "ωB97M-V": 30.5, "PW6B95-D3(BJ)": 30.4, "PBE0-D3(BJ)": 29.9, "r²SCAN-D4": 34.6}, {"member": "Ti(OH)2F2 + H2O → Ti(OH)3F + HF", "ωB97M-V": 46.0, "PW6B95-D3(BJ)": 45.8, "PBE0-D3(BJ)": 45.3, "r²SCAN-D4": 49.1}, {"member": "Ti(OH)3F + H2O → Ti(OH)4 + HF", "ωB97M-V": 52.5, "PW6B95-D3(BJ)": 52.7, "PBE0-D3(BJ)": 51.9, "r²SCAN-D4": 55.6}, {"member": "Ti(OH)F3 + H2O → Ti(OH)2F2 + HF", "ωB97M-V": 42.9, "PW6B95-D3(BJ)": 42.3, "PBE0-D3(BJ)": 42.5, "r²SCAN-D4": 46.9}, {"member": "W(OH)2F4 + H2O → W(OH)3F3 + HF", "ωB97M-V": 21.8, "PW6B95-D3(BJ)": 20.5, "PBE0-D3(BJ)": 19.7, "r²SCAN-D4": 24.7}, {"member": "W(OH)3F3 + H2O → W(OH)4F2 + HF", "ωB97M-V": 33.2, "PW6B95-D3(BJ)": 31.3, "PBE0-D3(BJ)": 30.6, "r²SCAN-D4": 35.5}, {"member": "W(OH)F5 + H2O → W(OH)2F4 + HF", "ωB97M-V": 21.4, "PW6B95-D3(BJ)": 19.7, "PBE0-D3(BJ)": 19.1, "r²SCAN-D4": 24.1}, {"member": "WO(OH)2F2 + H2O → WO(OH)3F + HF", "ωB97M-V": 28.0, "PW6B95-D3(BJ)": 27.7, "PBE0-D3(BJ)": 26.6, "r²SCAN-D4": 31.4}, {"member": "WO(OH)3F + H2O → WO(OH)4 + HF", "ωB97M-V": 47.3, "PW6B95-D3(BJ)": 47.0, "PBE0-D3(BJ)": 45.2, "r²SCAN-D4": 50.0}, {"member": "WO(OH)F3 + H2O → WO(OH)2F2 + HF", "ωB97M-V": 26.8, "PW6B95-D3(BJ)": 24.6, "PBE0-D3(BJ)": 24.0, "r²SCAN-D4": 28.8}, {"member": "Zr(OH)2F2 + H2O → Zr(OH)3F + HF", "ωB97M-V": 50.9, "PW6B95-D3(BJ)": 51.3, "PBE0-D3(BJ)": 51.8, "r²SCAN-D4": 56.0}, {"member": "Zr(OH)F3 + H2O → Zr(OH)2F2 + HF", "ωB97M-V": 45.7, "PW6B95-D3(BJ)": 45.8, "PBE0-D3(BJ)": 46.5, "r²SCAN-D4": 50.9}], "agreement": {"margin": 4.0, "all methods": {"on_each_member's_sign": {"agree": 40, "disagree": 2, "too_close_to_tell": 2}, "on_each_pair's_order": {"agree": 810, "disagree": 21, "too_close_to_tell": 115}}, "PW6B95-D3(BJ) against ωB97M-V": {"on_each_member's_sign": {"agree": 43, "disagree": 0, "too_close_to_tell": 1}, "on_each_pair's_order": {"agree": 843, "disagree": 0, "too_close_to_tell": 103}, "mean_difference": -0.0341, "mean_absolute_difference_as_percent_of_the_mean_size": 4.4, "mean_absolute_difference_in_changes_between_members_as_percent_of_their_mean_size": 6.3}, "PBE0-D3(BJ) against ωB97M-V": {"on_each_member's_sign": {"agree": 42, "disagree": 0, "too_close_to_tell": 2}, "on_each_pair's_order": {"agree": 845, "disagree": 6, "too_close_to_tell": 95}, "mean_difference": 0.0386, "mean_absolute_difference_as_percent_of_the_mean_size": 7.6, "mean_absolute_difference_in_changes_between_members_as_percent_of_their_mean_size": 10.2}, "r²SCAN-D4 against ωB97M-V": {"on_each_member's_sign": {"agree": 40, "disagree": 2, "too_close_to_tell": 2}, "on_each_pair's_order": {"agree": 822, "disagree": 21, "too_close_to_tell": 103}, "mean_difference": 6.73, "mean_absolute_difference_as_percent_of_the_mean_size": 20.8, "mean_absolute_difference_in_changes_between_members_as_percent_of_their_mean_size": 22.8}}}, {"quantity": "the enthalpy of the fastest path's highest saddle over the free reactants at 298 K, in kJ/mol", "methods_and_checks": ["Single points in def2-TZVPD in PySCF, on ωB97X-D3(BJ) structures (or in a few cases ωB97X-V's) that the learned potential OrbMol-v2 proposed, with harmonic thermal terms. Each is one reaction of free molecules in the gas, which was listed by rule, and the pair may react faster in another way. Against measurements on small molecules, ωB97M-V missed three of our five marks. Its reaction enthalpies are off by 7 kJ/mol on average (8%) in 27 cases with no transition metal, which passed, and by 20 (24%) in 14 with one, which missed. Its 16 rates of abstraction are off threefold on average, which passed. Its 12 other rates are off twentyfold, and their changes between like cases by 106%, which missed. The worst are its only two of transition metals: Ti(NMe2)4 with NH3 is ten million times too slow, for no known reason, and Fe(CO)4 with H2, which changes spin, 20,000 times too fast. Its 20 activation energies are off by 7 kJ/mol (42%), which missed. In that order CCSD(T), which lacks that Ti case, is off by 6%, 16%, elevenfold, eightfold and 21%. Four more cases have no calculated rate. Nearly all the rates are of silanes and germanes, and none is of Mo, W, Ru, Rh or Ir, nor of an exchange between centres, a silylation, an addition to an oxo or a transfer of O."], "members": [{"member": "Hf(OH)3F + H2O → Hf(OH)4 + HF", "ωB97M-V": 11.1, "PW6B95-D3(BJ)": 16.0, "PBE0-D3(BJ)": 9.7, "r²SCAN-D4": 2.5}, {"member": "Ir(OH)2F4 + H2O → Ir(OH)3F3 + HF (Ir(OH)2F4 as a quartet) (Ir(OH)3F3 as a quartet)", "note": "Its own record has doubts.", "ωB97M-V": 130.4, "PW6B95-D3(BJ)": 143.0, "PBE0-D3(BJ)": 156.2, "r²SCAN-D4": 163.1}, {"member": "Ir(OH)3F3 + H2O → Ir(OH)4F2 + HF (Ir(OH)3F3 as a quartet) (Ir(OH)4F2 as a quartet)", "note": "Its own record has doubts.", "ωB97M-V": 132.4, "PW6B95-D3(BJ)": 140.7, "PBE0-D3(BJ)": 145.6, "r²SCAN-D4": 157.2}, {"member": "Ir(OH)F5 + H2O → Ir(OH)2F4 + HF (Ir(OH)F5 as a quartet) (Ir(OH)2F4 as a quartet)", "note": "Its own record has doubts.", "ωB97M-V": 139.6, "PW6B95-D3(BJ)": 152.2, "PBE0-D3(BJ)": 166.0, "r²SCAN-D4": 177.0}, {"member": "Mo(OH)2F4 + H2O → Mo(OH)3F3 + HF", "ωB97M-V": 42.5, "PW6B95-D3(BJ)": 46.0, "PBE0-D3(BJ)": 43.4, "r²SCAN-D4": 32.5}, {"member": "Mo(OH)3F3 + H2O → Mo(OH)4F2 + HF", "ωB97M-V": 39.2, "PW6B95-D3(BJ)": 40.4, "PBE0-D3(BJ)": 40.5, "r²SCAN-D4": 33.0}, {"member": "Mo(OH)F5 + H2O → Mo(OH)2F4 + HF", "ωB97M-V": 46.8, "PW6B95-D3(BJ)": 48.9, "PBE0-D3(BJ)": 47.3, "r²SCAN-D4": 36.7}, {"member": "Nb(OH)2F3 + H2O → Nb(OH)3F2 + HF", "note": "Its own record has doubts.", "ωB97M-V": 6.3, "PW6B95-D3(BJ)": 8.5, "PBE0-D3(BJ)": 5.6, "r²SCAN-D4": -1.3}, {"member": "Nb(OH)F4 + H2O → Nb(OH)2F3 + HF", "ωB97M-V": 3.9, "PW6B95-D3(BJ)": 6.5, "PBE0-D3(BJ)": 3.2, "r²SCAN-D4": -4.6}, {"member": "Pt(OH)2F4 + H2O → Pt(OH)3F3 + HF (Pt(OH)2F4 as a triplet) (Pt(OH)3F3 as a triplet)", "note": "Its own record has doubts.", "ωB97M-V": 50.2, "PW6B95-D3(BJ)": 69.6, "PBE0-D3(BJ)": 75.4, "r²SCAN-D4": 109.0}, {"member": "Pt(OH)3F3 + H2O → Pt(OH)4F2 + HF (Pt(OH)3F3 as a triplet) (Pt(OH)4F2 as a triplet)", "note": "Its own record has doubts.", "ωB97M-V": 37.2, "PW6B95-D3(BJ)": 46.9, "PBE0-D3(BJ)": 45.0, "r²SCAN-D4": 53.2}, {"member": "Pt(OH)F5 + H2O → Pt(OH)2F4 + HF (Pt(OH)F5 as a triplet) (Pt(OH)2F4 as a triplet)", "note": "Its own record has doubts.", "ωB97M-V": 18.3, "PW6B95-D3(BJ)": 42.5, "PBE0-D3(BJ)": 51.9, "r²SCAN-D4": 87.2}, {"member": "Rh(OH)2F4 + H2O → Rh(OH)3F3 + HF (Rh(OH)2F4 as a quartet) (Rh(OH)3F3 as a quartet)", "note": "Its own record has doubts.", "ωB97M-V": 38.5, "PW6B95-D3(BJ)": 44.4, "PBE0-D3(BJ)": 54.5, "r²SCAN-D4": 82.8}, {"member": "Rh(OH)3F3 + H2O → Rh(OH)4F2 + HF (Rh(OH)3F3 as a quartet)", "note": "Its own record has doubts.", "ωB97M-V": 27.8, "PW6B95-D3(BJ)": 30.5, "PBE0-D3(BJ)": 28.1, "r²SCAN-D4": 22.5}, {"member": "Ru(OH)2F3 + H2O → Ru(OH)3F2 + HF", "ωB97M-V": 1.8, "PW6B95-D3(BJ)": 5.3, "PBE0-D3(BJ)": 0.5, "r²SCAN-D4": -13.5}, {"member": "Ru(OH)F4 + H2O → Ru(OH)2F3 + HF (Ru(OH)F4 as a quartet)", "note": "Its own record has doubts.", "ωB97M-V": -53.7, "PW6B95-D3(BJ)": -48.2, "PBE0-D3(BJ)": -53.0, "r²SCAN-D4": -63.1}, {"member": "RuO(OH)2F2 + H2O → RuO(OH)3F + HF", "ωB97M-V": 19.9, "PW6B95-D3(BJ)": 21.5, "PBE0-D3(BJ)": 16.9, "r²SCAN-D4": 1.7}, {"member": "RuO(OH)F3 + H2O → RuO(OH)2F2 + HF", "ωB97M-V": 7.5, "PW6B95-D3(BJ)": 9.2, "PBE0-D3(BJ)": 5.8, "r²SCAN-D4": -8.0}, {"member": "SiF(OH)3 + H2O → Si(OH)4 + HF", "ωB97M-V": 89.6, "PW6B95-D3(BJ)": 91.5, "PBE0-D3(BJ)": 88.1, "r²SCAN-D4": 83.2}, {"member": "SiF2(OH)2 + H2O → SiF(OH)3 + HF", "ωB97M-V": 82.3, "PW6B95-D3(BJ)": 83.9, "PBE0-D3(BJ)": 80.0, "r²SCAN-D4": 74.7}, {"member": "SiF3OH + H2O → SiF2(OH)2 + HF", "ωB97M-V": 86.5, "PW6B95-D3(BJ)": 88.0, "PBE0-D3(BJ)": 83.9, "r²SCAN-D4": 78.5}, {"member": "Ta(OH)2F3 + H2O → Ta(OH)3F2 + HF", "ωB97M-V": 13.5, "PW6B95-D3(BJ)": 14.1, "PBE0-D3(BJ)": 17.3, "r²SCAN-D4": 12.9}, {"member": "Ta(OH)F4 + H2O → Ta(OH)2F3 + HF", "ωB97M-V": 9.7, "PW6B95-D3(BJ)": 10.6, "PBE0-D3(BJ)": 9.1, "r²SCAN-D4": 8.1}, {"member": "Ti(OH)2F2 + H2O → Ti(OH)3F + HF", "ωB97M-V": 29.1, "PW6B95-D3(BJ)": 32.4, "PBE0-D3(BJ)": 26.8, "r²SCAN-D4": 17.8}, {"member": "Ti(OH)3F + H2O → Ti(OH)4 + HF", "ωB97M-V": 30.8, "PW6B95-D3(BJ)": 33.5, "PBE0-D3(BJ)": 28.1, "r²SCAN-D4": 19.1}, {"member": "Ti(OH)F3 + H2O → Ti(OH)2F2 + HF", "ωB97M-V": 31.5, "PW6B95-D3(BJ)": 35.1, "PBE0-D3(BJ)": 29.7, "r²SCAN-D4": 21.2}, {"member": "W(OH)2F4 + H2O → W(OH)3F3 + HF", "ωB97M-V": 50.2, "PW6B95-D3(BJ)": 52.7, "PBE0-D3(BJ)": 49.8, "r²SCAN-D4": 40.1}, {"member": "W(OH)3F3 + H2O → W(OH)4F2 + HF", "ωB97M-V": 55.6, "PW6B95-D3(BJ)": 56.9, "PBE0-D3(BJ)": 56.0, "r²SCAN-D4": 48.8}, {"member": "W(OH)F5 + H2O → W(OH)2F4 + HF", "ωB97M-V": 58.9, "PW6B95-D3(BJ)": 61.2, "PBE0-D3(BJ)": 58.2, "r²SCAN-D4": 47.7}, {"member": "WO(OH)2F2 + H2O → WO(OH)3F + HF", "ωB97M-V": -2.2, "PW6B95-D3(BJ)": 1.4, "PBE0-D3(BJ)": -3.2, "r²SCAN-D4": -10.3}, {"member": "WO(OH)3F + H2O → WO(OH)4 + HF", "ωB97M-V": 9.8, "PW6B95-D3(BJ)": 12.4, "PBE0-D3(BJ)": 7.2, "r²SCAN-D4": 0.8}, {"member": "WO(OH)F3 + H2O → WO(OH)2F2 + HF", "ωB97M-V": 0.2, "PW6B95-D3(BJ)": 4.3, "PBE0-D3(BJ)": -0.2, "r²SCAN-D4": -7.5}, {"member": "Zr(OH)F3 + H2O → Zr(OH)2F2 + HF", "ωB97M-V": 7.0, "PW6B95-D3(BJ)": 12.5, "PBE0-D3(BJ)": 7.8, "r²SCAN-D4": 1.5}], "agreement": {"margin": 4.0, "all methods": {"on_each_member's_sign": {"agree": 23, "disagree": 4, "too_close_to_tell": 6}, "on_each_pair's_order": {"agree": 437, "disagree": 33, "too_close_to_tell": 58}}, "PW6B95-D3(BJ) against ωB97M-V": {"on_each_member's_sign": {"agree": 29, "disagree": 0, "too_close_to_tell": 4}, "on_each_pair's_order": {"agree": 470, "disagree": 6, "too_close_to_tell": 52}, "mean_difference": 4.92, "mean_absolute_difference_as_percent_of_the_mean_size": 11.9, "mean_absolute_difference_in_changes_between_members_as_percent_of_their_mean_size": 10.7}, "PBE0-D3(BJ) against ωB97M-V": {"on_each_member's_sign": {"agree": 29, "disagree": 0, "too_close_to_tell": 4}, "on_each_pair's_order": {"agree": 463, "disagree": 12, "too_close_to_tell": 53}, "mean_difference": 3.91, "mean_absolute_difference_as_percent_of_the_mean_size": 13.5, "mean_absolute_difference_in_changes_between_members_as_percent_of_their_mean_size": 19.9}, "r²SCAN-D4 against ωB97M-V": {"on_each_member's_sign": {"agree": 23, "disagree": 1, "too_close_to_tell": 9}, "on_each_pair's_order": {"agree": 442, "disagree": 32, "too_close_to_tell": 54}, "mean_difference": 1.58, "mean_absolute_difference_as_percent_of_the_mean_size": 37.6, "mean_absolute_difference_in_changes_between_members_as_percent_of_their_mean_size": 45.1}}}]}